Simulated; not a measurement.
{"formula": "RuTa2(P2O7)3", "space_group": "P2_1/c", "property": "orbital make-up of the electronic states", "method": {"name": "r²SCAN, with Löwdin's projections of the states", "program": "our DFT code", "known_error": "In our tests on 61 crystals, our DFT code and VASP agreed within 0.05 eV on a centre and 1 point on a share nine times in ten, but another choice of orbitals often changes a share by 10 to 60% of itself, and typically moves a centre by 0.1 eV, or by 0.3 for an early metal's d and 0.7 for a metal's p."}, "notes": ["Our DFT code projects the states on free atoms' orbitals, made orthogonal by Löwdin's method, and our own script averages over energy, so counts and shares are approximate.", "A shell's centre is the mean energy of the middle 80% of its filled states, over all its element's atoms, and its marks are the means around their 10% and 90% points. Its count includes its share of the bonds, so a formally empty shell has one too.", "Energies are from the valence-band top, and states are counted down to −12 eV. A shell may have gaps between its marks, so its centre is a mean and needn't be a level. Weight in a distant band can pull a mark far out, and the centre too.", "The shares of the highest filled and the lowest empty state are means over any states that are degenerate with them. Those within 0.3 eV can differ, since a flatter band nearby can outweigh that state.", "The rest of the states lies in shells that aren't named, such as most elements' outer s, or in no orbital, as between the atoms. Most metals' empty p shells aren't projected on, so their neighbours' counts and shares take in part of that weight.", "These states are calculated without spin–orbit coupling, which would split Ta 5d.", "The remaining notes are on the crystal's structure and ground state.", "With spin–orbit coupling a gap in r²SCAN is usually too narrow, so it needn't be nearer the real one than the gap without."], "caution": "Some of these results are doubtful; see the notes after them.", "values": {"filled_shells": {"Ru 4d": {"electrons_per_atom": 6.6, "centre_eV": -0.97, "lower_mark_eV": -7.1, "upper_mark_eV": 0.0}, "Ta 5d": {"electrons_per_atom": 2.1, "centre_eV": -8.17, "lower_mark_eV": -11.3, "upper_mark_eV": -5.2}, "P 3p": {"electrons_per_atom": 0.9, "centre_eV": -8.79, "lower_mark_eV": -11.1, "upper_mark_eV": -5.4}, "O 2p": {"electrons_per_atom": 4.7, "centre_eV": -6.62, "lower_mark_eV": -10.0, "upper_mark_eV": -4.4}}, "shares_within_0.3_eV_of_the_valence_band_top_percent": {"Ru 4d": 84, "O 2p": 9, "Ta 5d": 2, "P 3p": 2, "the rest": 2}, "shares_within_0.3_eV_of_the_conduction_band_bottom_percent": {"Ta 5d": 69, "O 2p": 17, "P 3p": 5, "Ru 4d": 2, "the rest": 7}, "shares_of_the_highest_filled_state_percent": {"Ru 4d": 85, "O 2p": 11, "P 3p": 2, "Ta 5d": 1, "the rest": 2}, "shares_of_the_lowest_empty_state_percent": {"Ta 5d": 68, "O 2p": 13, "P 3p": 8, "Ru 4d": 4, "the rest": 8}}, "structure": {"cell": {"a": 6.553, "b": 7.927, "c": 16.564, "beta": 112.35}, "sites": [["Ru", "2a", 0, 0, 0], ["Ta", "4e", 0.2933, 0.0242, 0.3332], ["P", "4e", 0.1832, 0.6048, 0.3405], ["P", "4e", 0.2067, 0.1158, 0.5191], ["P", "4e", 0.4493, 0.6073, 0.6656], ["O", "2c", 0, 0, 0.5], ["O", "4e", 0.007, 0.5747, 0.2479], ["O", "4e", 0.1505, 0.5013, 0.4085], ["O", "4e", 0.1767, 0.2187, 0.0541], ["O", "4e", 0.2032, 0.7036, 0.8565], ["O", "4e", 0.2343, 0.1186, 0.4309], ["O", "4e", 0.2746, 0.6387, 0.5789], ["O", "4e", 0.3643, 0.5755, 0.7387], ["O", "4e", 0.3841, 0.2465, 0.3059], ["O", "4e", 0.4014, 0.0192, 0.5853], ["O", "4e", 0.409, 0.5581, 0.3308]], "relaxed_in": "r²SCAN", "starting_structure": "a guess, made by putting other elements into another crystal's structure, and relaxing or resizing it with learned potentials"}, "ground_state": {"method": "r²SCAN", "program": "our DFT code", "energy_above_hull_meV_per_atom": 2, "magnetic_order": "none"}, "notes_on_the_results": {"notes": ["What a shell has below the lowest energy that is counted, as in the 2s bands of N, O and F, is left out, so its count can be short. That limit may run through a band here, so the marks and centres of P 3p and O 2p may depend on it.", "The remaining notes are on the crystal's structure and ground state.", "The ground state's band edges weren't searched for again with spin–orbit coupling, so its gap with that may be too wide.", "In r²SCAN, a gap as narrow as this crystal's is often half the real one, or less."]}, "run_times": {"this_property": ["Our DFT code, r²SCAN single point with density of states (60 atoms, 60 k-points, 252-point k-mesh for the density of states): 3.0 min on 16 vCPUs (AMD EPYC)."]}}